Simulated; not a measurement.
{"series": "Adsorption of benzotriazole on TiN(111)", "what_changes": "how the surface is ended", "about": "These values are gathered from the members' own records, and the series may have further members that aren't given here. A pair of members is compared in the methods that have both. The methods disagree on it if two put it in opposite orders, each by more than any stated margin, and it's otherwise too close to tell if one is within that margin. Signs are counted likewise. A percentage is null where the mean size is within the margin. Agreement between methods doesn't show that they're right.", "quantities": [{"quantity": "adsorption energy, in eV", "methods_and_checks": ["Plane-wave PAW DFT, with one adsorbate in a periodic slab's cell. A learned potential proposed the poses, r²SCAN+rVV10 relaxed the best, and the other functionals took its lowest structure, which they relaxed again on metals and left as it was elsewhere, so another form may be lower in them. Each value is for the lowest structure found in which the adsorbate stays whole, counted from the clean slab and the free adsorbate, and is negative for binding. A member that reacted in every start, or in effect in its lowest structure, is missing. Reactions weren't searched for and no barrier was calculated, so a member with no remark on a lower product may be only metastable too. Members can also differ in their cell, as each one's coverage shows, and unlike surfaces in their slab's thickness and in how fully they're ended."], "members": [{"member": "TiN(111), with a full layer of NH in the places of the next N", "note": "1.1 per nm²; hydrogen-bonded; its class is unchecked against measurements", "r²SCAN+rVV10": -0.68, "rev-vdW-DF2": -0.58, "vdW-DF2": -0.6}, {"member": "TiN(111), with a full layer of O in the places of the next N", "note": "1.1 per nm²; N bonded to the surface's Ti at 2.15 Å, with 3 Ti–N bonds of the slab opened; its class is unchecked against measurements", "r²SCAN+rVV10": -0.89, "rev-vdW-DF2": -0.75, "vdW-DF2": -1.32}, {"member": "TiN(111), with a full layer of O in the places of the next N, and H on one O in three", "note": "1.1 per nm²; hydrogen-bonded; its class is unchecked against measurements", "r²SCAN+rVV10": -1.04, "rev-vdW-DF2": -0.97, "vdW-DF2": -0.88}], "agreement": {"margin": 0.05, "all methods": {"on_each_member's_sign": {"agree": 3, "disagree": 0}, "on_each_pair's_order": {"agree": 2, "disagree": 1}}, "rev-vdW-DF2 against r²SCAN+rVV10": {"on_each_member's_sign": {"agree": 3, "disagree": 0}, "on_each_pair's_order": {"agree": 3, "disagree": 0}, "mean_difference": 0.103, "mean_absolute_difference_as_percent_of_the_mean_size": 11.9, "mean_absolute_difference_in_changes_between_members_as_percent_of_their_mean_size": 19.4}, "vdW-DF2 against r²SCAN+rVV10": {"on_each_member's_sign": {"agree": 3, "disagree": 0}, "on_each_pair's_order": {"agree": 2, "disagree": 1}, "mean_difference": -0.0633, "mean_absolute_difference_as_percent_of_the_mean_size": 25.7, "mean_absolute_difference_in_changes_between_members_as_percent_of_their_mean_size": 163.9}}}]}